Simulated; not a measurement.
{"series": "The ideal strength of zinc-blende crystals in biaxial tension in (1 1 0)", "what_changes": "the crystal", "about": "These values are gathered from the members' own records, and the series may have further members that aren't given here. A pair of members is compared in the methods that have both. The methods disagree on it if two put it in opposite orders, each by more than any stated margin, and it's otherwise too close to tell if one is within that margin. Signs are counted likewise. A percentage is null where the mean size is within the margin. Agreement between methods doesn't show that they're right.", "quantities": [{"quantity": "the peak stress, in GPa", "methods_and_checks": ["The ideal strength is the first peak of the true stress against the engineering strain, along a path that keeps the cell's periodicity and the symmetry that the load leaves. It is an upper bound for a crystal with no defects, and real ones usually fail far below it. Each functional followed its own path in VASP 6.6.1 (a patched build), but any value of HSE06's is an estimate from a single point. Values of this sort haven't been checked against measurements."], "members": [{"member": "zinc-blende BAs", "r2SCAN": 27.2, "PBEsol": 27.5, "RPBE": 23.7, "HSE06": 29.1}, {"member": "zinc-blende AlAs", "r2SCAN": 14.2, "PBEsol": 13.5, "RPBE": 11.5, "HSE06": 14.3}, {"member": "zinc-blende SiC", "r2SCAN": 46.5, "PBEsol": 45.4, "RPBE": 41.1, "HSE06": 48.9}, {"member": "zinc-blende GaAs", "r2SCAN": 12.6, "PBEsol": 12.0, "RPBE": 9.39, "HSE06": 12.9}, {"member": "zinc-blende GaSb", "note": "HSE06's estimate is rough, since on its coarser k-mesh the same estimate of r²SCAN's own stress is 5% off.", "r2SCAN": 9.12, "PBEsol": 8.4, "RPBE": 6.69, "HSE06": 9.43}, {"member": "zinc-blende CdTe", "note": "In r²SCAN the path becomes unstable at about 11.8% strain and 6.01 GPa, which is 93% of its highest stress, by a soft phonon at q = (0, 0, 1). Beyond that the crystal would leave this path. It may fail there, or turn into a less symmetric form that carries more, which wasn't followed.", "r2SCAN": 6.46, "PBEsol": 6.7, "RPBE": 4.4, "HSE06": 6.2}, {"member": "zinc-blende InP", "r2SCAN": 11.8, "PBEsol": 11.6, "RPBE": 9.0, "HSE06": 12.0}, {"member": "zinc-blende InAs", "r2SCAN": 9.88, "PBEsol": 9.33, "RPBE": 7.22, "HSE06": 10.1}], "agreement": {"margin": 0.2, "all methods": {"on_each_member's_sign": {"agree": 8, "disagree": 0}, "on_each_pair's_order": {"agree": 28, "disagree": 0}}, "PBEsol against r2SCAN": {"on_each_member's_sign": {"agree": 8, "disagree": 0}, "on_each_pair's_order": {"agree": 28, "disagree": 0}, "mean_difference": -0.416, "mean_absolute_difference_as_percent_of_the_mean_size": 3.2, "mean_absolute_difference_in_changes_between_members_as_percent_of_their_mean_size": 4.2}, "RPBE against r2SCAN": {"on_each_member's_sign": {"agree": 8, "disagree": 0}, "on_each_pair's_order": {"agree": 28, "disagree": 0}, "mean_difference": -3.09, "mean_absolute_difference_as_percent_of_the_mean_size": 18.0, "mean_absolute_difference_in_changes_between_members_as_percent_of_their_mean_size": 7.9}, "HSE06 against r2SCAN": {"on_each_member's_sign": {"agree": 8, "disagree": 0}, "on_each_pair's_order": {"agree": 28, "disagree": 0}, "mean_difference": 0.646, "mean_absolute_difference_as_percent_of_the_mean_size": 4.1, "mean_absolute_difference_in_changes_between_members_as_percent_of_their_mean_size": 7.3}}}, {"quantity": "the strain at the peak, in per cent", "methods_and_checks": ["The ideal strength is the first peak of the true stress against the engineering strain, along a path that keeps the cell's periodicity and the symmetry that the load leaves. It is an upper bound for a crystal with no defects, and real ones usually fail far below it. Each functional followed its own path in VASP 6.6.1 (a patched build), but any value of HSE06's is an estimate from a single point. Values of this sort haven't been checked against measurements."], "members": [{"member": "zinc-blende BAs", "r2SCAN": 16.0, "PBEsol": 16.0, "RPBE": 16.0}, {"member": "zinc-blende AlAs", "r2SCAN": 18.0, "PBEsol": 18.0, "RPBE": 16.0}, {"member": "zinc-blende SiC", "r2SCAN": 18.0, "PBEsol": 18.0, "RPBE": 16.0}, {"member": "zinc-blende GaAs", "r2SCAN": 16.0, "PBEsol": 18.0, "RPBE": 16.0}, {"member": "zinc-blende GaSb", "note": "HSE06's estimate is rough, since on its coarser k-mesh the same estimate of r²SCAN's own stress is 5% off.", "r2SCAN": 16.0, "PBEsol": 14.0, "RPBE": 16.0}, {"member": "zinc-blende CdTe", "note": "In r²SCAN the path becomes unstable at about 11.8% strain and 6.01 GPa, which is 93% of its highest stress, by a soft phonon at q = (0, 0, 1). Beyond that the crystal would leave this path. It may fail there, or turn into a less symmetric form that carries more, which wasn't followed.", "r2SCAN": 16.0, "PBEsol": 16.0, "RPBE": 14.0}, {"member": "zinc-blende InP", "r2SCAN": 18.0, "PBEsol": 18.0, "RPBE": 16.0}, {"member": "zinc-blende InAs", "r2SCAN": 18.0, "PBEsol": 16.0, "RPBE": 16.0}], "agreement": {"margin": 2.0, "all methods": {"on_each_member's_sign": {"agree": 8, "disagree": 0}, "on_each_pair's_order": {"agree": 0, "disagree": 0, "too_close_to_tell": 28}}, "PBEsol against r2SCAN": {"on_each_member's_sign": {"agree": 8, "disagree": 0}, "on_each_pair's_order": {"agree": 0, "disagree": 0, "too_close_to_tell": 28}, "mean_difference": -0.25, "mean_absolute_difference_as_percent_of_the_mean_size": 4.4, "mean_absolute_difference_in_changes_between_members_as_percent_of_their_mean_size": null}, "RPBE against r2SCAN": {"on_each_member's_sign": {"agree": 8, "disagree": 0}, "on_each_pair's_order": {"agree": 0, "disagree": 0, "too_close_to_tell": 28}, "mean_difference": -1.25, "mean_absolute_difference_as_percent_of_the_mean_size": 7.4, "mean_absolute_difference_in_changes_between_members_as_percent_of_their_mean_size": null}}}]}